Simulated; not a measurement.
{"property": "how strain changes a point defect's energies", "host": "zircon-type ZrSiO4", "formula": "ZrSiO4", "defect": "F on a site of O paired with a vacancy of Si", "symbol": "F_O–v_Si", "method": "Plane-wave PAW DFT, in a supercell of 180 sites with one k-point away from Γ, Gaussian smearing of 0.01 eV and no symmetry, at 0 K and without vibrations, dispersion or spin–orbit coupling. Each charge starts from its own lowest site, structure and spin, which a search of many sites, rebonded shapes and random moves had found in r²SCAN and HSE06, without strain and with an older build. HSE06 relaxed the atoms to 0.005 eV/Å without strain, and to 0.01 at each strain of the series. DD-r²SCAN and r²SCAN each moved the atoms again, without strain. Each method has its own lattice and elastic constants, and its cutoff's middle is 510 eV in HSE06, 570 eV in DD-r²SCAN and 570 eV in r²SCAN. DD-r²SCAN is a dielectric-dependent global hybrid on r²SCAN, whose 25.7% of exact exchange is the inverse of r²SCAN's optical permittivity. Each relaxed cell was searched for lower electronic states, with an open shell's net spin held. A strained one starts from the unstrained structure and magnetic order, so another form may come lower under strain. Dipoles come from the stress less the perfect supercell's, averaged over the defect's own symmetry. Charged formation energies have Kumagai and Oba's correction, with r²SCAN's static permittivity and its slope in the strain. Their dipoles take the band edge's own slope, in place of the program's estimated offset.", "known_error": "Against measurements, and as a share of their mean size, HSE06 missed the volumes of 12 dopants in Si, Ge, GaAs and diamond by 20% on average, the pressure shifts of 16 levels in Si, Ge, GaAs and InP by 19%, and the traceless dipoles of 6 defects in Si and diamond by 26%, with every clear sign right. Most of those levels' shifts are largely the band's own. No other host was checked, and so no oxide or nitride.", "definitions": "Strain and stress are positive in tension. The conventional cell's a lies along x and its b in the plane of x and y, and tensors are listed as xx, yy, zz, yz, xz and xy. The elastic dipole is minus the formation energy's slope in the strain, with the atoms' chemical potentials fixed. The relaxation volume is that energy's slope in the pressure, where 1 Å³ is 6.24 meV/GPa. It's the crystal's change of volume at a fixed number of sites. An atom's listed neighbours are only its nearest, and may leave out bonds that are over about a tenth longer. So these volumes and the series leave out the new site that a vacancy's atom may take elsewhere, which its formation volume and enthalpy would include. A charged defect's values depend on where its electrons go, and have the Fermi level tied to the valence band's top unless they name the conduction band. Where a strain splits either edge, dipoles and slopes take its mean, while the series takes the highest valence state and the lowest conduction one. Under biaxial strain the crystal is a film on the named plane with a free face, and under uniaxial stress a bar along the named direction with free sides, both by linear elasticity. Slopes are for the printed orientation under each equivalent plane or direction. The series takes at each sign the one that lowers the energy most, as if the defect could turn. Each charge is oriented and turned by itself, so the difference of two charges' printed slopes needn't be a level's. The values hold only for the printed form and its copies under the host's symmetry. Any form on an unlike site or along an unlike bond wasn't strained, though it can lie close in energy and have slopes of the other sign.", "notes": ["By the search it can also take the charge +1, at which it wasn't strained.", "All the methods share a supercell and k-point that needn't have the host's symmetry. Where an unpaired electron has nearly equal orbitals to choose from, that can pick one or turn the dipole."], "host_crystal": {"space_group": "I4_1/amd", "a_b_c_Å": {"HSE06": [6.616, 6.616, 5.966], "DD-r²SCAN": [6.585, 6.585, 5.952], "r²SCAN": [6.623, 6.623, 5.988]}, "volume_per_atom_Å3": {"HSE06": 10.88, "DD-r²SCAN": 10.75, "r²SCAN": 10.94}, "bulk_modulus_GPa": {"HSE06": 223, "DD-r²SCAN": 238, "r²SCAN": 223}, "elastic_constants_in_HSE06_GPa": {"C11": 415, "C12": 65, "C13": 156, "C33": 491, "C44": 111, "C66": 50}, "band_gap_eV": {"HSE06": 6.49, "DD-r²SCAN": 7.79, "r²SCAN": 5.24}, "gap_under_pressure_meV_per_GPa": {"HSE06": 27.5, "DD-r²SCAN": 26.8, "r²SCAN": 27.6}, "dipole_to_add_per_unit_charge_for_the_conduction_band_in_HSE06_eV": [6.3, 6.3, 5.6, 0.0, 0.0, 0.0]}, "states": [{"charge": 0, "net_spin_μB": 1, "structure_in_HSE06": {"point_group_within_0.04_Å": "m", "in_words": "One F has 1 Zr at 2.03 Å, 1 Zr at 2.23 Å and 1 O at 2.38 Å, and lies on a site of O, which in the perfect crystal has 3 neighbours at a mean 2.01 Å. A site of Si, which in the perfect crystal has 4 neighbours at a mean 1.62 Å, is empty, with 2 O at 1.22 to 1.23 Å, 1 F at 1.75 Å and 1 O at 1.79 Å from its middle. The host's other largest moves are O by 0.58 Å and O by 0.57 Å. The largest moments, in μB, are 0.48 on O and 0.48 on O.", "nearest_atoms_Å": ["F 0.66 0.00 0.57", "O -0.66 0.64 -1.62", "O -0.65 -0.65 -1.62", "O -1.93 -0.01 0.69", "Zr 2.66 -0.01 0.95", "Zr -0.76 0.00 2.29", "O 1.44 -0.01 2.82"]}, "Bader_charges_and_volumes_in_HSE06": "F -0.76 e and 12.3 Å³; the perfect host's O -1.53 e and 13.3 Å³; the perfect host's Si +3.30 e and 2.8 Å³; the perfect host's Zr +2.81 e and 9.5 Å³", "elastic_dipole_eV": {"HSE06": [1.1, 9.2, 3.9, 0.0, -1.4, 0.0], "DD-r²SCAN": [0.5, 8.0, 3.1, 0.0, -1.4, 0.0], "r²SCAN": [0.6, 7.6, 2.8, 0.0, -1.4, 0.0]}, "relaxation_volume_Å3": {"HSE06": 3.5, "DD-r²SCAN": 2.7, "r²SCAN": 2.7}, "slopes_of_the_formation_energy": {"meV_per_%_of_biaxial_strain": {"(0 0 1)": {"HSE06": -78, "DD-r²SCAN": -66, "r²SCAN": -64}}, "meV_per_%_of_strain_under_uniaxial_stress": {"[1 0 0]": {"HSE06": 5, "DD-r²SCAN": 8, "r²SCAN": 6}, "[0 1 0]": {"HSE06": -80, "DD-r²SCAN": -71, "r²SCAN": -67}}}}, {"charge": -3, "net_spin_μB": 0, "structure_in_HSE06": {"point_group_within_0.1_Å": "m", "in_words": "One F has 1 Zr at 2.03 Å, 1 Zr at 2.22 Å and 1 O at 2.39 Å, and lies on a site of O, which in the perfect crystal has 3 neighbours at a mean 2.01 Å. A site of Si, which in the perfect crystal has 4 neighbours at a mean 1.62 Å, is empty, with 1 F at 1.74 Å and 3 O at 1.75 to 1.79 Å from its middle. The host's other largest moves are Zr by 0.32 Å.", "nearest_atoms_Å": ["F 0.00 -0.66 -0.56", "O -1.32 0.65 1.73", "O 1.31 0.65 1.73", "O 0.00 1.93 -0.69", "Zr 0.00 -2.65 -0.96", "Zr 0.00 0.76 -2.27", "O 0.01 -1.43 -2.83", "Zr 0.00 0.66 3.23"]}, "Bader_charges_and_volumes_in_HSE06": "F -0.76 e and 12.7 Å³", "elastic_dipole_eV": {"HSE06": [11.5, 14.0, 21.1, -1.5, 0.0, 0.0], "DD-r²SCAN": [10.8, 13.5, 21.0, -1.5, 0.0, 0.0], "r²SCAN": [10.3, 12.8, 19.9, -1.5, 0.0, 0.0]}, "relaxation_volume_Å3": {"HSE06": 10.4, "DD-r²SCAN": 9.5, "r²SCAN": 9.6}, "relaxation_volume_with_the_Fermi_level_at_the_conduction_band_Å3": {"HSE06": -2.8, "DD-r²SCAN": -3.4, "r²SCAN": -3.7}, "slopes_of_the_formation_energy": {"meV_per_%_of_biaxial_strain": {"(0 0 1)": {"HSE06": -122, "DD-r²SCAN": -111, "r²SCAN": -103}}, "meV_per_%_of_strain_under_uniaxial_stress": {"[1 0 0]": {"HSE06": -45, "DD-r²SCAN": -38, "r²SCAN": -37}, "[0 1 0]": {"HSE06": -71, "DD-r²SCAN": -67, "r²SCAN": -62}}}}], "levels": [{"transition": "(0/-3)", "above_the_valence_band_eV": {"HSE06": 2.69, "DD-r²SCAN": 3.33, "r²SCAN": 1.77}, "growth_of_its_distance_from_the_valence_band_meV_per_GPa": {"HSE06": 14, "DD-r²SCAN": 14, "r²SCAN": 14}, "growth_of_its_distance_from_the_conduction_band_meV_per_GPa": {"HSE06": 13, "DD-r²SCAN": 13, "r²SCAN": 13}}], "agreement_of_the_methods": "Each of the defect's volumes and slopes has 3 methods. Of the 11 that aren't close to zero, they agree on every sign, and their range is a median 16% of the largest size. They agree on the order of the charges' volumes.", "series_in_HSE06": {"hydrostatic_pressure": {"volume_change_%": [-1.5, 0.0, 1.5], "pressure_GPa": [3.49, 0.0, -3.21], "band_gap_eV": [6.585, 6.493, 6.4], "charge_0": {"change_in_formation_energy_meV": [60, 0, -86], "mean_distance_from_F_to_its_2_nearest_Zr_Å": [2.126, 2.133, 2.14], "mean_distance_from_an_empty_site_of_Si_to_its_neighbours_Å": [1.479, 1.497, 1.515]}, "charge_-3": {"change_in_formation_energy_meV": [199, 0, -230], "mean_distance_from_F_to_its_2_nearest_Zr_Å": [2.119, 2.127, 2.134], "mean_distance_from_an_empty_site_of_Si_to_its_neighbours_Å": [1.735, 1.761, 1.787]}, "(0/-3)_above_the_valence_band_eV": [2.732, 2.686, 2.638]}, "biaxial_strain_on_(0 0 1)": {"strain_%": [-2.0, -1.0, 0.0, 1.0, 2.0], "stress_GPa": [-8.5, -4.03, 0.0, 3.61, 6.8], "volume_change_per_unit_strain": 1.37, "band_gap_eV": [6.677, 6.583, 6.493, 6.401, 6.307], "rise_of_the_valence_top_beyond_its_mean_slope_meV": [0, 2, 0, 2, 7], "charge_0": {"change_in_formation_energy_meV": [84, 61, 0, -93, -212], "mean_distance_from_F_to_its_2_nearest_Zr_Å": [2.121, 2.126, 2.133, 2.139, 2.146], "mean_distance_from_an_empty_site_of_Si_to_its_neighbours_Å": [1.49, 1.494, 1.497, 1.499, 1.5]}, "charge_-3": {"change_in_formation_energy_meV": [199, 105, 0, -143, -316], "mean_distance_from_F_to_its_2_nearest_Zr_Å": [2.113, 2.119, 2.127, 2.134, 2.142], "mean_distance_from_an_empty_site_of_Si_to_its_neighbours_Å": [1.728, 1.745, 1.761, 1.776, 1.789]}, "(0/-3)_above_the_valence_band_eV": [2.724, 2.701, 2.686, 2.669, 2.651]}, "uniaxial_stress_along_[1 0 0]_unless_another_is_named": {"strain_%": [-1.0, 0.0, 1.0], "stress_GPa": [-3.79, 0.0, 3.49], "volume_change_per_unit_strain": 0.65, "band_gap_eV": [6.536, 6.493, 6.449], "charge_0": {"direction": ["[1 0 0]", null, "[0 1 0]"], "change_in_formation_energy_meV": [-12, 0, -89], "mean_distance_from_F_to_its_2_nearest_Zr_Å": [2.123, 2.133, 2.129], "mean_distance_from_an_empty_site_of_Si_to_its_neighbours_Å": [1.491, 1.497, 1.493]}, "charge_-3": {"direction": ["[1 0 0]", null, "[0 1 0]"], "change_in_formation_energy_meV": [38, 0, -79], "mean_distance_from_F_to_its_2_nearest_Zr_Å": [2.129, 2.127, 2.136], "mean_distance_from_an_empty_site_of_Si_to_its_neighbours_Å": [1.754, 1.761, 1.768]}, "(0/-3)_above_the_valence_band_eV": [2.703, 2.686, 2.689]}}, "run_times": ["HSE06 relaxation and search for lower states of the perfect supercell, in the DFT code (180 atoms): 40 s on one H100.", "HSE06 relaxation and search for lower states, in the DFT code, 2 runs (179 atoms): 37 to 39 s each on one H100.", "HSE06 relaxations and searches for lower states under strain of the perfect supercell, in the DFT code, 4 runs (180 atoms): 57 to 122 s each on one H200.", "HSE06 relaxations and searches for lower states under strain, in the DFT code, 2 runs (179 atoms): 241 to 249 s each on one H100.", "DD-r²SCAN relaxation and search for lower states of the perfect supercell, in the DFT code (180 atoms): 60 s on one H100.", "DD-r²SCAN relaxation and search for lower states, in the DFT code, 2 runs (179 atoms): 54 to 55 s each on one H100.", "r²SCAN relaxation and search for lower states of the perfect supercell, in the DFT code (180 atoms): 416 s on 8 vCPUs (AMD EPYC).", "r²SCAN relaxation and search for lower states, in the DFT code, 2 runs (179 atoms): 404 to 918 s each on 8 vCPUs (AMD EPYC 9755, Intel Xeon)."]}